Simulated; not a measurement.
{"subject": "Segregation of C to the Σ11 (113)[1-10] symmetric tilt boundary of Ir (fcc)", "series": ["Guests at the Σ11 (113)[1-10] symmetric tilt boundary of Ir (fcc), in which the guest changes", "C at the grain boundaries of Ir (fcc), in which the boundary changes", "C at the Σ11 (113)[1-10] symmetric tilt boundary of fcc metals, in which the host changes"], "method": "Plane-wave PAW r²SCAN, at a cutoff of 570 eV, with no spin–orbit coupling, zero-point energy or entropy. The periodic cell has 154 sites and one guest for every 0.86 nm² of the boundary, 9.0 Å from its images. Its size is fixed, and its second boundary, whose atoms are held, is 12.9 Å away. The learned potential PET-MAD proposed forms at the boundary from 46 starts. r²SCAN relaxed 7 of those forms, mostly the likeliest to be lowest. The perfect crystal, in a cell of 108 sites, was searched likewise. The starts had the guest both on sites and in holes, and an atom that it replaces goes to the perfect crystal. A guest beside a vacancy wasn't tried, and a large one may lie lower there. Relaxations ran to 0.015 eV/Å, looser than the program's default, on 4 k-points with a Gaussian smearing of 0.25 eV. Each energy is a single point on 28 k-points, at a smearing of 0.15 eV, with a search for lower electronic states, extrapolated to no smearing. In those the program solves a few k-points and interpolates to the rest, which isn't its default, and the search's trials take a coarser mesh. The other cells' meshes are about as dense. The other methods are such single points on r²SCAN's lowest structures, scaled to their own volume of Ir: PBEsol (390 eV, lengths × 0.9959) and RPBE (390 eV, lengths × 1.011). Neighbours are an element's atoms up to 1.25 times as far as its nearest. A segregation energy is a form's energy less that of the guest's lowest form in the perfect crystal, so a negative one means that the boundary binds it. Whether the guest would dissolve or precipitate isn't tested.", "known_errors": "In our tests on 14 cases in metals, twice the area moved the lowest segregation energy by 0.04 eV on average (6% of the mean size, and at most 0.20 eV), and the change in the work of separation by 0.05 eV on average (5% of the mean size, and at most 0.39 eV). Harder searches on other potentials found a form over 0.05 eV lower, in the bulk or at the boundary, in none of 40 random cases, and on the faces in 1 of 40.", "lab_check": "This sort missed its lab check, of segregation energies in metals. Differences between guests' enthalpies in one metal were off by 0.43 eV, or 139% of their measured size. The median of three of our higher-energy boundaries stood for a polycrystal. Ours is the lowest site's energy at 0 K, while a measurement is made hot, and averages over many sites.", "clean_boundary": {"method": "r²SCAN", "crystal": "fcc", "sigma": 11, "disorientation_deg": 50.48, "energy_J_m2": 0.605, "excess_volume_A": 0.13, "work_of_separation_J_m2": 5.66, "roomiest_hole_radius_A": 2.08, "roomiest_hole_radius_in_the_bulk_A": 1.92, "repeat_in_coincidence_cells": 1, "found_by": "A search of 2,755 trials on interatomic potentials, ranked by the learned PET-MAD, varied the grains' slide, the boundary's number of atoms and its repeat, at the crystal's composition. r²SCAN relaxed the lowest candidates, and this is the lowest of those that ended soundly, or the simplest that ties with it."}, "doubts": ["Some of these results are doubtful; see the notes after them."], "in_the_perfect_crystal": [{"form": "interstitial", "r²SCAN": {"nearest_site_of_the_clean_cell_A": 1.92, "guest_to_neighbours_A": {"Ir": [2.03, 2.03, 2.03, 2.03, 2.03, 2.03]}, "guest_Voronoi_volume_A3": 8.4, "largest_move_of_the_host_A": 0.11, "guest_Bader_charge_e": -0.67}}, {"form": "off its site, with one Ir site left empty 1.9 Å away", "r²SCAN": {"site_without_the_guest": {"neighbours": "12 Ir at a mean 2.72 Å", "Voronoi_volume_A3": 14.2}, "guest_off_that_site_A": 1.86, "guest_to_neighbours_A": {"Ir": [1.99, 1.99, 1.99, 1.99, 2.05]}, "guest_Voronoi_volume_A3": 11.3, "largest_move_of_the_host_A": 0.08, "guest_Bader_charge_e": -0.59, "above_the_lowest_eV": 0.56}}], "at_the_boundary": [{"form": "interstitial, 0.7 Å from the plane", "such_places_per_nm2": 16.32, "r²SCAN": {"nearest_site_of_the_clean_cell_A": 1.77, "guest_to_neighbours_A": {"Ir": [1.96, 2.02, 2.02, 2.02, 2.02]}, "guest_Voronoi_volume_A3": 9.3, "largest_move_of_the_host_A": 0.2, "guest_Bader_charge_e": -0.6, "segregation_energy_eV": -0.56}}, {"form": "interstitial, on the plane", "such_places_per_nm2": 8.16, "r²SCAN": {"nearest_site_of_the_clean_cell_A": 2.07, "guest_to_neighbours_A": {"Ir": [2.1, 2.1, 2.1, 2.1, 2.11, 2.11]}, "guest_Voronoi_volume_A3": 9.0, "largest_move_of_the_host_A": 0.11, "guest_Bader_charge_e": -0.62, "segregation_energy_eV": -0.55}}, {"form": "interstitial, on the plane", "such_places_per_nm2": 8.16, "r²SCAN": {"nearest_site_of_the_clean_cell_A": 1.66, "guest_to_neighbours_A": {"Ir": [1.96, 2.0, 2.0, 2.0, 2.01]}, "guest_Voronoi_volume_A3": 9.7, "largest_move_of_the_host_A": 0.3, "guest_Bader_charge_e": -0.64, "segregation_energy_eV": -0.47}}, {"form": "interstitial, 1.8 Å from the plane", "such_places_per_nm2": 16.32, "r²SCAN": {"nearest_site_of_the_clean_cell_A": 1.89, "guest_to_neighbours_A": {"Ir": [2.02, 2.02, 2.03, 2.03, 2.06, 2.08]}, "guest_Voronoi_volume_A3": 8.5, "largest_move_of_the_host_A": 0.13, "guest_Bader_charge_e": -0.68, "segregation_energy_eV": -0.17}}, {"form": "interstitial, on the plane", "such_places_per_nm2": 8.16, "r²SCAN": {"nearest_site_of_the_clean_cell_A": 1.65, "guest_to_neighbours_A": {"Ir": [1.9, 1.9, 1.91, 1.91]}, "guest_Voronoi_volume_A3": 9.7, "largest_move_of_the_host_A": 0.27, "guest_Bader_charge_e": -0.49, "segregation_energy_eV": -0.09}}, {"form": "off its site, 0.5 Å from the plane, with one Ir site left empty 1.7 Å away", "such_places_per_nm2": 16.32, "r²SCAN": {"site_without_the_guest": {"neighbours": "11 Ir at a mean 2.70 Å", "Voronoi_volume_A3": 14.6}, "guest_off_that_site_A": 1.74, "guest_to_neighbours_A": {"Ir": [2.0, 2.03, 2.08, 2.17, 2.18]}, "guest_Voronoi_volume_A3": 11.7, "largest_move_of_the_host_A": 0.26, "guest_Bader_charge_e": -0.55, "segregation_energy_eV": -0.04}}], "lowest_form": {"segregation_energy_eV": {"r²SCAN": -0.56, "RPBE": -0.5}, "agreement": "The methods agree on the sign. In r²SCAN and RPBE the boundary binds the guest. They span 0.06 eV, or 11% of the largest."}, "cohesion": {"method": "The cell is parted at the weakest cut that was found for the clean boundary (others may be as weak) by 13 Å of vacuum, with a dipole correction, and relaxed. The change in the work of separation is the guest's energy on the faces less that in its lowest form at the boundary (Rice and Wang's measure), so a positive one strengthens it and a negative one embrittles it. This is ideal brittle parting, with no plasticity, and it matters only as far as the guest gathers there. r²SCAN relaxed 3 of the potential's forms on the faces.", "lab_check": "This sort passed its lab check, of the sign of a guest's effect on cohesion in metals. Most of those measurements are loose, and the size of the change is unchecked.", "with_the_guest_in_its_lowest_form_on_or_just_under_either_face": {"form": "added, 0.2 Å beyond the outermost plane of a face", "r²SCAN": {"guest_to_neighbours_A": {"Ir": [2.03, 2.03, 2.03, 2.03]}, "largest_move_of_the_host_A": 0.13, "guest_Bader_charge_e": -0.58, "change_in_work_function_eV": 0.0, "segregation_energy_eV": -2.33}, "change_in_work_of_separation_eV_per_guest": {"r²SCAN": -1.77, "RPBE": -1.56}, "at_this_coverage": {"r²SCAN": {"J_m2": -0.33, "percent_of_the_clean_work": -5.8}}, "agreement": "The methods agree on the sign. In r²SCAN and RPBE it lowers the work of separation of the boundary. They span 0.21 eV, or 12% of the largest."}, "with_the_guest_left_where_that_cut_finds_it": "the same form"}, "structure": {"about": "The lowest form at the boundary, relaxed in r²SCAN, in Å, from the guest outwards. The boundary is normal to z.", "cell": [[9.516, -4.509, 0.0], [0.0, 9.017, 0.0], [0.0, 0.0, 25.764]], "atoms": "C 0.00 0.00 0.00; Ir 0.00 0.83 -1.78; Ir 1.41 -1.34 -0.54; Ir -1.41 -1.34 -0.54; Ir -1.41 1.20 0.80; Ir 1.42 1.20 0.80; Ir -1.37 -1.31 2.08; Ir 1.38 -1.31 2.08; Ir 0.00 0.76 3.14; Ir 2.76 0.77 -1.63; Ir -2.76 0.77 -1.63; Ir 0.00 3.25 -0.55; Ir 0.00 -1.72 -2.86; Ir 0.00 -3.33 0.77; Ir 0.00 3.25 2.05; Ir -2.73 0.76 3.12; Ir 2.73 0.76 3.12; Ir -1.37 2.82 -2.82; Ir 1.37 2.82 -2.82; Ir -1.38 0.35 -3.99; Ir 1.38 0.35 -3.99; Ir 2.72 3.22 -0.54; Ir -2.72 3.22 -0.54; Ir -2.72 -1.70 -2.83; Ir 2.72 -1.70 -2.83; Ir 1.36 -3.76 -1.61; Ir -1.37 -3.75 -1.61; Ir -4.07 1.20 0.75; Ir 4.08 -1.28 -0.55; Ir -4.08 -1.28 -0.55; Ir 4.08 1.20 0.75; Ir 2.73 -3.32 0.76; Ir 0.00 -1.70 4.33; Ir -2.72 3.25 2.05; Ir -4.08 -1.28 2.04; Ir 4.08 -1.28 2.04; Ir 1.36 -3.76 3.11; Ir -1.36 -3.76 3.11; Ir -1.36 2.81 4.32; Ir 1.36 2.81 4.32; Ir -2.72 -1.70 4.32; Ir 2.73 -1.70 4.32; Ir -1.36 0.36 5.46; Ir 1.36 0.36 5.46; Ir 0.00 2.40 -5.14; Ir -4.08 2.81 -2.82; Ir -4.08 0.36 -3.96; Ir 4.08 0.36 -3.96; Ir -1.37 -2.11 -5.14; Ir 1.36 -2.11 -5.14; Ir 0.00 -4.15 -3.97; Ir 4.07 -3.75 -1.60; Ir 0.00 -0.06 -6.29; Ir 2.72 2.41 -5.14; Ir -2.72 2.41 -5.14; Ir 4.09 -3.74 3.10; Ir 2.72 -4.15 -3.96; Ir -2.72 5.70 0.76; Ir -4.08 2.82 4.31; Ir 2.73 -5.77 2.05; Ir -4.08 0.36 5.45; Ir 4.08 0.36 5.45; Ir -2.72 4.87 -3.96; Ir -4.07 5.27 -1.60; Ir -2.72 -0.05 -6.29; Ir 2.72 -0.05 -6.29; Ir 0.00 -4.15 5.46; Ir 4.08 -2.10 -5.14; Ir -4.09 -2.10 -5.14; Ir 0.00 2.41 6.62; Ir -1.36 -2.10 6.62; Ir 1.36 -2.10 6.63; Ir -4.09 5.28 3.10; Ir 2.72 -4.15 5.45; Ir -2.72 2.41 6.62; Ir 2.72 2.41 6.62; Ir 0.00 -0.05 7.77; Ir -2.72 4.87 5.45; Ir -1.36 4.45 -6.28; Ir 1.36 1.99 -7.45; Ir -1.36 1.99 -7.45; Ir 0.00 -2.52 -7.45; Ir 1.36 -4.56 -6.28; Ir 4.08 -6.20 -2.82; Ir -4.08 -2.10 6.62; Ir 4.08 -2.10 6.62; Ir -2.72 -0.05 7.77; Ir 2.72 -0.05 7.77; Ir 2.72 -2.52 -7.45; Ir -2.72 -2.52 -7.45; Ir 4.08 -6.20 4.31; Ir 1.36 -0.46 -8.59; Ir -1.36 -0.46 -8.59; Ir -4.08 4.46 -6.28; Ir 4.08 1.99 -7.45; Ir -4.08 1.99 -7.45; Ir 4.08 -4.56 -6.28; Ir -1.36 4.46 7.77; Ir 1.36 -4.56 7.77; Ir -1.36 1.99 8.94; Ir 1.36 1.99 8.94; Ir 0.00 -2.52 8.94; Ir 0.00 4.05 -8.59; Ir 4.08 -0.46 -8.59; Ir -4.08 -0.46 -8.59; Ir -2.72 -2.52 8.94; Ir 2.72 -2.52 8.94; Ir -4.08 4.45 7.77; Ir -2.72 4.05 -8.59; Ir 4.08 -4.56 7.77; Ir 0.00 1.59 -9.80; Ir -4.07 1.99 8.94; Ir 4.08 1.99 8.94; Ir -1.36 -0.46 10.07; Ir 1.36 -0.46 10.08; Ir 2.72 -4.97 -8.59; Ir -2.72 1.59 -9.80; Ir 2.72 1.59 -9.80; Ir -1.36 -2.92 -9.80; Ir 1.36 -2.92 -9.80; Ir 0.00 4.05 10.07; Ir -4.08 -0.46 10.08; Ir 4.08 -0.46 10.08; Ir 0.00 -0.88 -10.85; Ir 4.08 -2.92 -9.80; Ir -2.72 4.05 10.08; Ir -2.72 -0.88 -10.85; Ir 2.72 -0.88 -10.85; Ir 0.00 1.59 11.29; Ir -1.36 3.63 -10.85; Ir 1.36 3.63 -10.85; Ir 2.72 -4.97 10.08; Ir -2.72 1.59 11.29; Ir 2.72 1.59 11.29; Ir 1.36 -2.92 11.29; Ir -1.36 -2.92 11.29; Ir -4.08 3.63 -10.85; Ir -4.08 6.10 -9.80; Ir -1.36 1.15 -12.14; Ir 1.36 1.15 -12.14; Ir 4.08 -2.92 11.29; Ir 0.00 -0.88 12.33; Ir 0.00 -3.36 -12.14; Ir -2.72 -0.88 12.33; Ir 2.72 -0.88 12.33; Ir 4.08 -5.39 -10.85; Ir -4.08 1.15 -12.14; Ir 4.08 1.15 -12.14; Ir 2.72 -3.36 -12.14; Ir -1.36 3.63 12.33; Ir 1.36 3.63 12.33; Ir -4.08 6.10 11.29; Ir -4.08 3.63 12.33; Ir -2.72 5.66 -12.14; Ir 4.08 -5.39 12.33"}, "notes_on_the_results": {"doubts": ["In PBEsol, at the boundary, there's no value. Another form or spin state lies over 0.05 eV below r²SCAN's lowest there, in that method."]}, "run_times": ["relaxations with the learned potential PET-MAD, which propose the guest's sites, 3 runs (108 to 154 atoms): 80 to 285 s each on 16 vCPUs (AMD EPYC).", "r²SCAN relaxation, 4 runs (108 to 109 atoms): 135 to 255 s each on 8 vCPUs (AMD EPYC).", "r²SCAN single point, with a search for lower electronic states, in the DFT code (108 atoms): 302 s on 16 vCPUs (AMD EPYC).", "r²SCAN single point, with a search for lower electronic states, in the DFT code, 9 runs (108 to 155 atoms): 42 to 144 s each on one H200.", "PBEsol stresses of the perfect crystal, for its lattice, in the DFT code (1 atoms): 5 s on 16 vCPUs (AMD EPYC).", "PBEsol single point, with a search for lower electronic states, in the DFT code, 3 runs (109 to 155 atoms): 22 to 46 s each on one H100.", "PBEsol single point, with a search for lower electronic states, in the DFT code, 3 runs (108 to 154 atoms): 19 to 34 s each on one H200.", "RPBE stresses of the perfect crystal, for its lattice, in the DFT code (1 atoms): 5 s on 16 vCPUs (AMD EPYC).", "RPBE single point, with a search for lower electronic states, in the DFT code, 5 runs (108 to 155 atoms): 21 to 52 s each on one H200.", "r²SCAN relaxation, 6 runs (154 to 155 atoms): 13 to 24 s each on one H100.", "r²SCAN relaxation, 8 runs (154 to 155 atoms): 12 to 23 s each on one H200.", "r²SCAN single point, with a search for lower electronic states, in the DFT code, 3 runs (154 to 155 atoms): 69 to 71 s each on one H100.", "RPBE single point, with a search for lower electronic states, in the DFT code (155 atoms): 45 s on one H100."]}